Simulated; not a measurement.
{"formula": "Ba2LaGaS5", "space_group": "Cmc2_1", "property": "orbital make-up of the electronic states", "method": {"name": "r²SCAN+rVV10, with Löwdin's projections of the states", "program": "our DFT code", "known_error": "In our tests on 61 crystals, our DFT code and VASP agreed within 0.05 eV on a centre and 1 point on a share nine times in ten, but another choice of orbitals often changes a share by 10 to 60% of itself, and typically moves a centre by 0.1 eV, or by 0.3 for an early metal's d and 0.7 for a metal's p."}, "notes": ["Our DFT code projects the states on free atoms' orbitals, made orthogonal by Löwdin's method, and our own script averages over energy, so counts and shares are approximate.", "A shell's centre is the mean energy of the middle 80% of its filled states, over all its element's atoms, and its marks are the means around their 10% and 90% points. Its count includes its share of the bonds, so a formally empty shell has one too.", "Energies are from the valence-band top, and states are counted down to −12 eV, or −17 for Ba 5p, La 5d, Ga 4s, Ga 4p and S 3p. A shell may have gaps between its marks, so its centre is a mean and needn't be a level. Weight in a distant band can pull a mark far out, and the centre too.", "The shares of the highest filled and the lowest empty state are means over any states that are degenerate with them. Those within 0.3 eV can differ, since a flatter band nearby can outweigh that state.", "The rest of the states lies in shells that aren't named, such as most elements' outer s, or in no orbital, as between the atoms. Most metals' empty p shells aren't projected on, so their neighbours' counts and shares take in part of that weight.", "The empty d shell of Ba is projected on for the shares, and not for the counts.", "The d shells of Ba and La are wide enough to take in part of the neighbours' states, so their weight in the filled states can be too high.", "The f shell of La is empty in the free atom, so its count is mixed in from other states, and its weight in the filled states depends much on the projection.", "These states are calculated without spin–orbit coupling, which would split Ba 5p.", "The remaining notes are on the crystal's structure and ground state.", "The gap in r²SCAN+rVV10 is typically 20 to 30% too narrow, by our tests."], "caution": "The crystal's structure or ground state is in some doubt; see the notes after the results.", "values": {"filled_shells": {"Ba 5p": {"electrons_per_atom": 6.0, "centre_eV": -11.58, "lower_mark_eV": -12.3, "upper_mark_eV": -10.4}, "La 5d": {"electrons_per_atom": 1.8, "centre_eV": null, "lower_mark_eV": null, "upper_mark_eV": -0.7}, "La 4f": {"electrons_per_atom": 0.2, "centre_eV": -0.82, "lower_mark_eV": -4.1, "upper_mark_eV": -0.3}, "Ga 4s": {"electrons_per_atom": 1.0, "centre_eV": -7.07, "lower_mark_eV": -12.8, "upper_mark_eV": -4.7}, "Ga 4p": {"electrons_per_atom": 1.7, "centre_eV": null, "lower_mark_eV": null, "upper_mark_eV": -2.0}, "S 3p": {"electrons_per_atom": 5.0, "centre_eV": -1.36, "lower_mark_eV": -3.4, "upper_mark_eV": -0.4}}, "shares_within_0.3_eV_of_the_valence_band_top_percent": {"S 3p": 90, "Ba 5d": 3, "La 4f": 2, "La 5d": 2, "the rest": 3}, "shares_within_0.3_eV_of_the_conduction_band_bottom_percent": {"Ga 4s": 31, "Ga 4p": 23, "S 3p": 20, "Ba 5d": 6, "La 5d": 3, "La 4f": 1, "the rest": 16}, "shares_of_the_highest_filled_state_percent": {"S 3p": 91, "La 4f": 4, "La 5d": 2, "Ba 5d": 1, "the rest": 2}, "shares_of_the_lowest_empty_state_percent": {"Ga 4s": 32, "Ga 4p": 22, "S 3p": 16, "Ba 5d": 6, "La 5d": 3, "La 4f": 1, "the rest": 20}}, "structure": {"cell": {"a": 4.136, "b": 18.152, "c": 13.063}, "sites": [["Ba", "4a", 0, 0.1162, 0], ["Ba", "4a", 0, 0.1275, 0.3474], ["La", "4a", 0, 0.1974, 0.6518], ["Ga", "4a", 0, 0.4483, 0.2679], ["S", "4a", 0, 0.0306, 0.6757], ["S", "4a", 0, 0.297, 0.0056], ["S", "4a", 0, 0.3243, 0.31], ["S", "4a", 0, 0.3486, 0.672], ["S", "4a", 0, 0.494, 0.9172]], "relaxed_in": "r²SCAN+rVV10", "starting_structure": "a guess, made by putting other elements into a known structure and scaling its cell"}, "ground_state": {"method": "r²SCAN+rVV10", "program": "our DFT code", "energy_above_hull_meV_per_atom": 44, "magnetic_order": "none"}, "notes_on_the_results": {"notes": ["Part of La 5d lies far down, among the s bands, which pull its lower mark down to −11.2 eV, and can pull its centre too, which comes out at −2.81 eV, so neither is given as a value.", "Part of Ga 4p lies far down, among the s bands, which pull its lower mark down to −12.4 eV, and can pull its centre too, which comes out at −5.72 eV, so neither is given as a value.", "The highest energy at which Ba 5p holds most of the states is −11.27 eV, with no empty range between that and the next filled states.", "The remaining notes are on the crystal's structure and ground state.", "The crystal's relaxation moved far from the starting structure.", "The crystal lies 44 meV per atom above another structure of this formula, one from our own calculations in space group Ima2."]}, "run_times": {"this_property": ["Our DFT code, r²SCAN+rVV10 single point with density of states, 2 runs (18 atoms, 108 k-points, 980-point k-mesh for the density of states): 1.9 to 2.2 min each on 16 vCPUs (AMD EPYC).", "Of these, the runs added for the analysis of the shells (methods run: r²SCAN+rVV10) used 31 vCPU-minutes.", "Of these, the runs added for the analysis of the band edges (methods run: r²SCAN+rVV10) used 35 vCPU-minutes.", "A calculation may also rest on runs that weren't added for it."]}}